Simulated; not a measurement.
{"material": "Pnma TiSi(110) on F-43m TmNiSb(110)", "family": "metals on semiconductors and insulators", "design": {"substrate": "TmNiSb", "film": "TiSi", "fit": 1}, "method": "One abrupt interface between two stoichiometric slabs in vacuum, at 0 K, with the film strained to the substrate. Indices are on the axes of each space group's standard setting. Each crystal was relaxed beforehand in r²SCAN+rVV10 in VASP. The learned potential PET-MAD ranked its faces and endings, and with D3 chose the arrangement, and but for magnetic metals and some other magnets set the film's thinning and inner displacements and each slab's far face, which DFT holds as they are. r²SCAN+rVV10 in our DFT code (PAW, 480 eV, dipole correction) relaxed up to 6 Å on each side of the interface, and the same atoms of each slab alone, for up to three pairs of endings. The values are those of the pair with the highest work of separation less the cost of its two cuts, which is the potential's less what the bare slabs gain in DFT. Band edges are those of the unstrained bulk crystals in HSE06, plus any spin–orbit shift from r²SCAN in VASP, lined up by the atoms' potentials in each slab's middle, and followed to the interface along any field there.", "check_against_measurements": {"summary": "The barriers were compared with published measurements on 249 pairs, whatever face was measured and with a pair's two barriers related by its measured gap, and were 0.45 eV off for electrons and 0.53 for holes (root mean square), with the largest misses on wide gaps. Their differences between two substrates under one metal beat predicting none, though for electrons only narrowly without the gaps of over 5 eV, but those between two metals on one substrate didn't: they were 0.44 eV off against 0.38, though 70% of those measured at 0.2 eV or more had the right sign. The works were compared with those of 62 pairs, mostly from liquid drops on ceramics or glass and then raised by 28% (the median by which the solid metals' calculated surface energies exceed their liquids' measured surface tensions), and were 0.76 J/m² too high on average, most of all on nitrides, SiC and diamond, and their differences were worse than predicting none (1.04 against 0.54 J/m²). The dipole is unchecked. Where two metals' barriers were calculated to differ by 0.65 eV or more, the measured difference was typically a third of that, so a ranking of metals is the calculation's, and may not hold in real contacts. The 25 electron barriers that were calculated at 0.6 eV or less, with 1.5 eV or more for holes, were 0.5 eV too low on average. About a fifth of the library was added after this comparison: most of its magnets, ordered alloys and semimetals, every crystal of over 24 atoms, and those with Pr, Nd or a noble gas. Eleven electron barriers with those metals, seven of them Cr's, were then 0.77 eV off, or 0.43 without Cr on BN, which was 2.2 eV too low. Three more were stopped unfinished.", "properties": {"electron barrier": {"bar": "missed, with an error in a change of substrate of 0.63 eV, against a bar of 0.40 and 1.31 for predicting no change", "least_change_taken_as_resolved": "0.65 eV"}, "hole barrier": {"bar": "missed, with an error in a change of substrate of 0.80 eV, against a bar of 0.40 and 1.71 for predicting no change", "least_change_taken_as_resolved": "0.8 eV"}}, "failed": {"a barrier's change between two metals on one substrate": "an error of 0.44 eV, against a bar of 0.40 and 0.38 for predicting no change", "work of separation": "an error in a change of 1.04 J/m², against a bar of 0.45 and 0.54 for predicting no change"}}, "known_limit": "Against measurements of liquid metals on crystals with a gap, this method's works of separation did worse than predicting no change. They are those of ideal, clean faces, and can be many times the measured ones, above all on diamond, SiC and nitrides. Where our DFT code holds a lanthanide's 4f shell in the core, it uses pslibrary's PAW files with an added f projector. That projector was set by agreement with VASP, so a repeat in VASP isn't wholly independent.", "warnings": ["The 4f electrons of Tm are held in the core, as for a trivalent atom, by pslibrary's PAW files with an added f projector that was set by agreement with VASP.", "Nothing tests how far the two crystals would react in time, or whether this interface could be grown. Other faces, endings or oxygen contents can give very different values."], "substrate": {"formula": "TmNiSb", "space_group": "F-43m", "lattice_lengths_A": [6.233, 6.233, 6.233], "face": "(110)", "cells_in_the_ending": 1, "outer_planes_before_relaxing": "TmNiSb, TmNiSb at 2.2 Å", "on_the_relaxed_bare_face": "each element's outermost atom lies at a depth of 0.0 Å for Sb, 0.1 Å for Tm and 0.3 Å for Ni", "hse06_gap_eV": 0.38, "r2scan_rvv10_gap_without_spin_orbit_coupling_eV": 0.36, "spin_orbit_coupling_included": true, "bare_ionisation_energy_eV": 3.91, "bare_electron_affinity_eV": 3.53}, "film": {"formula": "TiSi", "space_group": "Pnma", "lattice_lengths_A": [6.5, 3.627, 4.988], "face": "(110)", "cells_in_the_ending": 1, "outer_planes_before_relaxing": "Ti, Si₂ at 0.6 Å, Ti at 1.1 Å, Ti at 1.6 Å", "on_the_relaxed_bare_face": "each element's outermost atom lies at a depth of 0.0 Å for Ti and 0.1 Å for Si", "note": "The lattice lengths are the unstrained crystal's, and the bare levels the strained film's.", "bare_work_function_eV": 4.1}, "fit": "3 cells of TiSi(110) on 4 of TmNiSb(110), with [1-11] along [1-10], in 109.9 Å² and 216 atoms; the film is strained by +2.0% and −3.3% in the plane and +0.3% along its normal", "values": {"electron_barrier_eV": 0.1, "hole_barrier_eV": 0.28, "work_of_separation_J_per_m2": 2.27, "shortest_distance_across_A": 2.36, "interface_dipole_eV": 0.48}, "standard_errors": {}, "definitions": {"electron_barrier_eV": "The substrate's conduction edge less the Fermi level.", "hole_barrier_eV": "The Fermi level less the substrate's valence edge.", "work_of_separation_J_per_m2": "The energy to part the interface into two relaxed slabs, with the film still strained.", "shortest_distance_across_A": "The shortest distance between an atom of the substrate and one of the film.", "interface_dipole_eV": "How far joining raises the film's levels against the substrate's, from where a common vacuum level puts them."}, "search": ["the learned potential PET-MAD, with D3's dispersion, relaxed 32 placings of 2 pairs of endings, and has a work of separation of 2.36 J/m² for this one", "TmNiSb ends, before relaxing and in one cell of its face, in TmNiSb, TmNiSb at 2.2 Å", "TiSi ends, before relaxing and in one cell of its face, in Ti, Si₂ at 0.6 Å, Ti at 1.1 Å, Ti at 1.6 Å", "the potential has no spin, and was given Y in place of Tm"], "other_endings": ["in the same DFT with TiSi ending in Si, Ti at 0.4 Å, Ti at 0.9 Å, Si₂ at 1.4 Å (the cut goes through a plane of Si₂, and leaves it partly filled, with Si), which ranks 0.28 J/m² behind: electron barrier 0.22 eV, hole barrier 0.17 eV, dipole +0.61 eV and work of separation 2.08 J/m², with a bare work function of 4.35 eV for TiSi and Si–Ni nearest across (its joined cell's furthest atom, of Si, moved 1.46 Å; less sure, for a rearranged joined cell)"], "bonding": "shortest distance across 2.36 Å (Si–Ni, the film's atom first); contacts within 1.17 times their covalent radii and 0.7 Å of both atoms' shortest: Si–Ni 3.6 per nm² at 2.36–2.46 Å, Ti–Ni 4.5 per nm² at 2.59–2.89 Å, Ti–Sb 3.6 per nm² at 2.68–3.16 Å, Si–Sb 3.6 per nm² at 2.69–2.83 Å, Si–Tm 8.2 per nm² at 2.84–3.12 Å, Ti–Tm 5.5 per nm² at 2.86–3.34 Å", "structure": {"cell_A": [[8.815, 0.0, 0.0], [0.0, 12.467, 0.0], [0.0, 0.0, 48.0]], "symbols": "Tm Ni Sb Tm Ni Sb Tm Ni Sb Tm Ni Sb Tm Ni Sb Tm Ni Sb Tm Ni Sb Tm Ni Sb Tm Ni Sb Tm Ni Sb Tm Ni Sb Tm Ni Sb Tm Ni Sb Tm Ni Sb Tm Ni Sb Tm Ni Sb Tm Ni Sb Tm Ni Sb Tm Ni Sb Tm Ni Sb Tm Ni Sb Tm Ni Sb Tm Ni Sb Tm Ni Sb Tm Ni Sb Tm Ni Sb Tm Ni Sb Tm Ni Sb Tm Ni Sb Tm Ni Sb Tm Ni Sb Tm Ni Sb Tm Ni Sb Tm Ni Sb Tm Ni Sb Tm Ni Sb Tm Ni Sb Tm Ni Sb Tm Ni Sb Tm Ni Sb Ti Si Si Ti Ti Si Si Ti Ti Si Si Ti Ti Si Si Ti Ti Si Si Ti Ti Si Si Ti Ti Si Si Ti Ti Si Si Ti Ti Si Si Ti Ti Si Si Ti Ti Si Si Ti Ti Si Si Ti Ti Si Si Ti Ti Si Si Ti Ti Si Si Ti Ti Si Si Ti Ti Si Si Ti Ti Si Si Ti Ti Si Si Ti Ti Si Si Ti Ti Si Si Ti Ti Si Si Ti Ti Si Si Ti Ti Si Si Ti", "substrate_atoms": 120, "positions_from_the_learned_potential_A": [[2.2, 3.17, 7.2], [4.4, 1.49, 7.4], [2.2, 6.29, 7.14], [0.0, 0.0, 9.47], [2.2, 4.65, 9.47], [8.81, 3.13, 9.45], [2.2, 3.12, 11.72], [0.0, 1.56, 11.72], [2.2, 0.0, 11.72], [4.41, 0.0, 13.92], [2.2, 4.67, 13.92], [0.0, 3.12, 13.92], [2.2, 3.12, 16.13], [0.0, 1.56, 16.13], [2.2, 0.0, 16.13], [0.0, 0.0, 18.33], [2.2, 4.67, 18.33], [4.41, 3.12, 18.33], [2.2, 3.12, 20.53], [4.41, 1.56, 20.53], [2.2, 0.0, 20.53], [8.79, 0.02, 22.78], [2.22, 4.66, 22.78], [0.01, 3.11, 22.81], [2.3, 3.16, 25.03], [0.01, 1.57, 25.03], [2.13, 12.46, 25.03], [0.04, 0.04, 27.45], [2.22, 4.72, 27.57], [0.09, 3.23, 27.05], [2.2, 9.4, 7.2], [4.4, 7.72, 7.4], [2.2, 0.06, 7.14], [0.0, 6.24, 9.47], [2.2, 10.88, 9.47], [8.81, 9.36, 9.45], [2.2, 9.35, 11.72], [0.0, 7.79, 11.72], [2.2, 6.23, 11.72], [4.41, 6.23, 13.92], [2.2, 10.91, 13.92], [0.0, 9.35, 13.92], [2.2, 9.35, 16.13], [0.0, 7.79, 16.13], [2.2, 6.23, 16.13], [0.0, 6.23, 18.33], [2.2, 10.91, 18.33], [4.41, 9.35, 18.33], [2.2, 9.35, 20.53], [4.41, 7.79, 20.53], [2.2, 6.23, 20.53], [0.01, 6.23, 22.79], [2.19, 10.92, 22.77], [8.81, 9.36, 22.73], [2.13, 9.35, 25.0], [8.79, 7.82, 24.91], [2.31, 6.23, 25.06], [0.03, 6.42, 27.1], [2.17, 10.73, 27.48], [8.67, 9.39, 27.32], [6.61, 3.17, 7.2], [8.81, 1.49, 7.4], [6.61, 6.29, 7.14], [4.41, 0.0, 9.47], [6.61, 4.65, 9.47], [4.41, 3.13, 9.45], [6.61, 3.12, 11.72], [4.41, 1.56, 11.72], [6.61, 0.0, 11.72], [8.82, 0.0, 13.92], [6.61, 4.67, 13.92], [4.41, 3.12, 13.92], [6.61, 3.12, 16.13], [4.41, 1.56, 16.13], [6.61, 0.0, 16.13], [4.41, 0.0, 18.33], [6.61, 4.67, 18.33], [8.82, 3.12, 18.33], [6.61, 3.12, 20.53], [8.82, 1.56, 20.53], [6.61, 0.0, 20.53], [4.41, 0.0, 22.79], [6.62, 4.66, 22.78], [4.42, 3.12, 22.75], [6.57, 3.16, 25.04], [4.42, 1.55, 24.97], [6.64, 0.02, 25.1], [4.24, 0.03, 27.2], [6.72, 4.68, 27.51], [4.42, 3.31, 27.39], [6.61, 9.4, 7.2], [8.81, 7.72, 7.4], [6.61, 0.06, 7.14], [4.41, 6.24, 9.47], [6.61, 10.88, 9.47], [4.41, 9.36, 9.45], [6.61, 9.35, 11.72], [4.41, 7.79, 11.72], [6.61, 6.23, 11.72], [8.82, 6.23, 13.92], [6.61, 10.91, 13.92], [4.41, 9.35, 13.92], [6.61, 9.35, 16.13], [4.41, 7.79, 16.13], [6.61, 6.23, 16.13], [4.41, 6.23, 18.33], [6.61, 10.91, 18.33], [8.82, 9.35, 18.33], [6.61, 9.35, 20.53], [8.82, 7.79, 20.53], [6.61, 6.23, 20.53], [4.42, 6.23, 22.75], [6.6, 10.92, 22.75], [4.39, 9.34, 22.78], [6.64, 9.38, 24.95], [4.42, 7.75, 24.98], [6.55, 6.24, 25.06], [4.52, 6.37, 27.67], [6.47, 11.01, 27.35], [4.42, 9.36, 26.97], [7.75, 10.36, 40.86], [8.64, 0.38, 40.81], [3.79, 0.48, 40.6], [1.79, 11.36, 39.95], [4.77, 10.8, 39.48], [5.78, 0.8, 39.38], [6.76, 9.44, 38.81], [7.66, 11.86, 38.44], [0.34, 9.25, 38.0], [1.19, 11.64, 37.54], [5.2, 11.99, 37.3], [6.15, 2.02, 36.91], [6.17, 9.81, 36.37], [7.13, 12.36, 35.99], [8.2, 8.49, 35.72], [0.24, 10.9, 35.31], [4.67, 12.41, 34.82], [5.53, 2.37, 34.43], [6.59, 10.94, 34.17], [7.56, 1.04, 33.8], [7.57, 8.82, 33.21], [8.51, 11.3, 32.88], [3.7, 11.66, 32.59], [4.56, 1.6, 32.18], [6.05, 11.46, 31.8], [6.95, 1.42, 31.44], [7.85, 10.1, 30.77], [0.11, 0.09, 30.81], [3.14, 11.96, 30.17], [1.06, 10.58, 29.57], [5.29, 10.52, 29.35], [6.25, 0.36, 29.39], [1.87, 2.05, 40.86], [2.77, 4.53, 40.81], [6.73, 4.64, 40.6], [4.73, 3.05, 39.95], [7.71, 2.49, 39.48], [8.72, 4.95, 39.38], [0.88, 1.13, 38.81], [1.78, 3.55, 38.44], [3.28, 0.94, 38.0], [4.13, 3.33, 37.54], [8.14, 3.68, 37.3], [0.27, 6.18, 36.91], [0.29, 1.5, 36.37], [1.25, 4.04, 35.99], [2.32, 0.18, 35.72], [3.18, 2.59, 35.31], [7.61, 4.1, 34.82], [8.46, 6.53, 34.4], [0.73, 2.67, 34.13], [1.68, 5.2, 33.75], [1.71, 0.53, 33.23], [2.64, 3.04, 32.78], [6.63, 3.4, 32.57], [7.53, 5.77, 32.06], [0.19, 3.14, 31.71], [1.14, 5.58, 31.31], [2.05, 1.74, 30.73], [3.08, 4.19, 30.47], [6.07, 3.6, 30.05], [4.15, 1.84, 29.61], [8.11, 2.12, 29.43], [0.1, 4.6, 29.36], [4.81, 6.2, 40.86], [5.7, 8.69, 40.81], [0.85, 8.79, 40.6], [7.67, 7.2, 39.95], [1.83, 6.65, 39.48], [2.84, 9.11, 39.38], [3.82, 5.29, 38.81], [4.72, 7.71, 38.44], [6.22, 5.09, 38.0], [7.07, 7.48, 37.54], [2.27, 7.83, 37.3], [3.21, 10.33, 36.91], [3.23, 5.66, 36.37], [4.19, 8.2, 35.99], [5.26, 4.33, 35.72], [6.12, 6.75, 35.31], [1.73, 8.26, 34.82], [2.58, 10.67, 34.42], [3.65, 6.82, 34.1], [4.6, 9.34, 33.74], [4.62, 4.66, 33.22], [5.59, 7.16, 32.82], [0.78, 7.54, 32.55], [1.63, 9.93, 32.09], [3.15, 7.3, 31.61], [4.04, 9.72, 31.28], [5.04, 5.82, 30.82], [5.99, 8.32, 30.64], [0.12, 7.88, 30.1], [6.96, 6.19, 29.41], [2.08, 6.4, 29.22], [2.89, 8.96, 29.2]], "relaxed_positions_A": [[2.2, 3.17, 7.2], [4.4, 1.49, 7.4], [2.2, 6.29, 7.14], [0.0, 0.0, 9.47], [2.2, 4.65, 9.47], [8.81, 3.13, 9.45], [2.2, 3.12, 11.72], [0.0, 1.56, 11.72], [2.2, 0.0, 11.72], [4.41, 0.0, 13.92], [2.2, 4.67, 13.92], [0.0, 3.12, 13.92], [2.2, 3.12, 16.13], [0.0, 1.56, 16.13], [2.2, 0.0, 16.13], [0.0, 0.0, 18.33], [2.2, 4.67, 18.33], [4.41, 3.12, 18.33], [2.2, 3.12, 20.53], [4.41, 1.56, 20.53], [2.2, 0.0, 20.53], [8.79, 0.01, 22.75], [2.22, 4.67, 22.75], [0.01, 3.11, 22.76], [2.3, 3.14, 24.95], [0.02, 1.56, 24.96], [2.14, 12.47, 24.97], [0.03, -0.0, 27.36], [2.23, 4.78, 27.36], [0.11, 3.21, 26.95], [2.2, 9.4, 7.2], [4.4, 7.72, 7.4], [2.2, 0.06, 7.14], [0.0, 6.24, 9.47], [2.2, 10.88, 9.47], [8.81, 9.36, 9.45], [2.2, 9.35, 11.72], [0.0, 7.79, 11.72], [2.2, 6.23, 11.72], [4.41, 6.23, 13.92], [2.2, 10.91, 13.92], [0.0, 9.35, 13.92], [2.2, 9.35, 16.13], [0.0, 7.79, 16.13], [2.2, 6.23, 16.13], [0.0, 6.23, 18.33], [2.2, 10.91, 18.33], [4.41, 9.35, 18.33], [2.2, 9.35, 20.53], [4.41, 7.79, 20.53], [2.2, 6.23, 20.53], [0.01, 6.22, 22.76], [2.19, 10.92, 22.75], [8.82, 9.36, 22.71], [2.14, 9.34, 24.95], [8.8, 7.81, 24.87], [2.31, 6.24, 25.0], [0.03, 6.4, 27.03], [2.15, 10.73, 27.35], [8.67, 9.35, 27.2], [6.61, 3.17, 7.2], [8.81, 1.49, 7.4], [6.61, 6.29, 7.14], [4.41, 0.0, 9.47], [6.61, 4.65, 9.47], [4.41, 3.13, 9.45], [6.61, 3.12, 11.72], [4.41, 1.56, 11.72], [6.61, 0.0, 11.72], [8.82, 0.0, 13.92], [6.61, 4.67, 13.92], [4.41, 3.12, 13.92], [6.61, 3.12, 16.13], [4.41, 1.56, 16.13], [6.61, 0.0, 16.13], [4.41, 0.0, 18.33], [6.61, 4.67, 18.33], [8.82, 3.12, 18.33], [6.61, 3.12, 20.53], [8.82, 1.56, 20.53], [6.61, 0.0, 20.53], [4.41, 0.0, 22.78], [6.62, 4.66, 22.76], [4.43, 3.11, 22.73], [6.6, 3.14, 24.98], [4.42, 1.58, 24.96], [6.63, 0.02, 25.04], [4.24, -0.03, 27.13], [6.74, 4.72, 27.35], [4.44, 3.3, 27.24], [6.61, 9.4, 7.2], [8.81, 7.72, 7.4], [6.61, 0.06, 7.14], [4.41, 6.24, 9.47], [6.61, 10.88, 9.47], [4.41, 9.36, 9.45], [6.61, 9.35, 11.72], [4.41, 7.79, 11.72], [6.61, 6.23, 11.72], [8.82, 6.23, 13.92], [6.61, 10.91, 13.92], [4.41, 9.35, 13.92], [6.61, 9.35, 16.13], [4.41, 7.79, 16.13], [6.61, 6.23, 16.13], [4.41, 6.23, 18.33], [6.61, 10.91, 18.33], [8.82, 9.35, 18.33], [6.61, 9.35, 20.53], [8.82, 7.79, 20.53], [6.61, 6.23, 20.53], [4.42, 6.22, 22.73], [6.6, 10.93, 22.73], [4.39, 9.34, 22.74], [6.63, 9.37, 24.89], [4.43, 7.75, 24.9], [6.56, 6.24, 24.99], [4.56, 6.34, 27.66], [6.48, 11.0, 27.24], [4.45, 9.32, 26.9], [7.71, 10.38, 40.78], [8.6, 0.39, 40.73], [3.75, 0.5, 40.51], [1.74, 11.38, 39.87], [4.73, 10.82, 39.4], [5.74, 0.82, 39.3], [6.71, 9.46, 38.73], [7.61, 11.88, 38.36], [0.3, 9.27, 37.92], [1.15, 11.66, 37.46], [5.16, 12.01, 37.22], [6.1, 2.04, 36.83], [6.12, 9.83, 36.29], [7.09, 12.37, 35.9], [8.15, 8.51, 35.64], [0.19, 10.92, 35.23], [4.63, 12.43, 34.74], [5.49, 2.39, 34.34], [6.56, 10.96, 34.08], [7.54, 1.05, 33.7], [7.54, 8.82, 33.12], [8.49, 11.3, 32.78], [3.68, 11.66, 32.49], [4.56, 1.6, 32.07], [6.04, 11.47, 31.68], [6.95, 1.43, 31.33], [7.87, 10.09, 30.7], [0.11, 0.08, 30.7], [3.12, 11.95, 30.06], [1.04, 10.58, 29.46], [5.29, 10.57, 29.27], [6.25, 0.4, 29.26], [1.83, 2.07, 40.78], [2.72, 4.55, 40.73], [6.68, 4.66, 40.51], [4.68, 3.06, 39.87], [7.67, 2.51, 39.4], [8.67, 4.97, 39.3], [0.84, 1.15, 38.73], [1.73, 3.57, 38.36], [3.23, 0.95, 37.92], [4.08, 3.35, 37.46], [8.1, 3.7, 37.22], [0.23, 6.2, 36.83], [0.25, 1.52, 36.29], [1.21, 4.06, 35.9], [2.28, 0.2, 35.64], [3.13, 2.61, 35.23], [7.56, 4.12, 34.74], [8.43, 6.54, 34.31], [0.7, 2.68, 34.04], [1.65, 5.21, 33.66], [1.67, 0.53, 33.12], [2.62, 3.04, 32.68], [6.62, 3.4, 32.47], [7.53, 5.77, 31.96], [0.18, 3.15, 31.6], [1.15, 5.58, 31.21], [2.04, 1.73, 30.63], [3.1, 4.18, 30.39], [6.07, 3.58, 29.91], [4.12, 1.84, 29.48], [8.14, 2.12, 29.33], [0.11, 4.59, 29.24], [4.77, 6.22, 40.78], [5.66, 8.71, 40.73], [0.81, 8.81, 40.51], [7.62, 7.22, 39.87], [1.79, 6.66, 39.4], [2.8, 9.13, 39.3], [3.77, 5.31, 38.73], [4.67, 7.73, 38.36], [6.17, 5.11, 37.92], [7.02, 7.5, 37.46], [2.22, 7.85, 37.22], [3.16, 10.35, 36.83], [3.19, 5.68, 36.29], [4.15, 8.22, 35.9], [5.22, 4.35, 35.64], [6.07, 6.77, 35.23], [1.69, 8.28, 34.74], [2.55, 10.69, 34.33], [3.62, 6.83, 34.02], [4.58, 9.35, 33.64], [4.59, 4.67, 33.11], [5.57, 7.17, 32.71], [0.77, 7.53, 32.45], [1.63, 9.93, 31.98], [3.16, 7.29, 31.5], [4.03, 9.72, 31.17], [5.05, 5.81, 30.69], [6.01, 8.31, 30.52], [0.14, 7.87, 29.97], [6.99, 6.21, 29.29], [2.11, 6.38, 29.1], [2.88, 8.96, 29.09]], "largest_force_eV_per_A": 0.029}, "run_times": ["structure search with the learned potential PET-MAD and D3 (216 atoms): 282 s on 16 vCPUs (Intel Xeon).", "r²SCAN+rVV10 potentials and edges of a bulk crystal in our DFT code (3 atoms): 7 s on 16 vCPUs (AMD EPYC).", "HSE06 band edges of a bulk crystal in our DFT code (3 atoms): 15 s on 16 vCPUs (AMD EPYC).", "r²SCAN+rVV10 relaxation of a slab in our DFT code, 5 runs (96 to 216 atoms): 140 to 1,521 s each on 16 vCPUs (Intel Xeon).", "r²SCAN+rVV10 single point of a slab in our DFT code, 2 runs (216 atoms): 473 to 552 s each on 60 vCPUs (AMD EPYC).", "r²SCAN+rVV10 single point of a slab in our DFT code, 3 runs (96 to 120 atoms): 129 to 295 s each on 16 vCPUs (Intel Xeon)."]}